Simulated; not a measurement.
{"formula": "Fr3Sb2Cl9", "space_group": "P-3m1", "property": "relaxed structure and formation energy", "method": {"name": "r²SCAN+rVV10", "program": "dft", "known_error": "On compounds with a large volume per atom in our tests, it missed measured formation enthalpies by 0.06 eV per atom and volumes by 1.7% on average."}, "notes": ["A learned potential took the relaxation's first steps, and DFT finished it. No distortion of lower symmetry was looked for, except any that an order of spins or orbitals brings, so the crystal may be unstable against one.", "The values with spin–orbit coupling rest on a further run, with no atom moved. All the others leave it out.", "The hull is built from a list of measured and predicted phases of these elements, in the same method. Most of those were relaxed by a learned potential and then loosely by DFT, which in a few left the potential's cell as it was.", "A label such as Fr1 counts that element's sites, in the structure's order.", "The formation energy is relative to bcc Fr (a calculated form, as the solid has never been made), rhombohedral Sb and Cl₂ molecules.", "Nearly all the compounds of Fr from which the hull is built are copies of like elements' compounds, so a missing competing phase is likelier than usual.", "Francium has no stable isotope, so this crystal is radioactive.", "The gap of a halide in r²SCAN+rVV10 is typically 25 to 35% too narrow, by our tests.", "With spin–orbit coupling a gap in r²SCAN+rVV10 is usually too narrow, so it needn't be nearer the real one than the gap without."], "structure": {"cell": {"a": 7.572, "c": 9.296}, "sites": [["Fr", "1a", 0, 0, 0], ["Fr", "2d", "1/3", "2/3", 0.3303], ["Sb", "2d", "1/3", "2/3", 0.8114], ["Cl", "3e", 0.5, 0, 0], ["Cl", "6i", 0.1732, 0.8268, 0.6636]], "relaxed_in": "r²SCAN+rVV10", "before_relaxation": {"source": "a guess, made by putting other elements into another crystal's structure, with its cell estimated from like compounds, by learned potentials and a fit to DFT's volumes", "space_group": "P-3m1", "cell": {"a": 7.725, "c": 9.427}, "sites": [["Fr", "1a", 0, 0, 0], ["Fr", "2d", "1/3", "2/3", 0.3337], ["Sb", "2d", "1/3", "2/3", 0.8144], ["Cl", "3e", 0.5, 0, 0], ["Cl", "6i", 0.1753, 0.8247, 0.6655]]}}, "values": {"formation_energy_eV_per_atom": -1.695, "energy_above_hull_meV_per_atom": 0, "band_gap_eV": 2.48, "gap_is_direct": false, "least_direct_gap_eV": 2.58, "density_g_per_cm3": 4.43, "volume_Å3_per_atom": 32.97, "magnetic_order": "none", "formation_energy_with_spin_orbit_eV_per_atom": -1.689, "band_gap_with_spin_orbit_eV": 2.22, "least_direct_gap_with_spin_orbit_eV": 2.38, "dimensions_of_bonding": 3, "is_polar": false, "nearest_neighbours_Å": {"Sb–Cl": 2.51, "Fr–Cl": 3.74}, "neighbours": {"Fr1": "12 Cl (6 at 3.79 and 6 at 3.87 Å) [FrCl₁₂ cuboctahedron]", "Fr2": "12 Cl (3 at 3.74, 3 at 3.77 and 6 at 3.79 Å) [FrCl₁₂ cuboctahedron]", "Sb": "6 Cl (3 at 2.51 and 3 at 2.80 Å)", "Cl1": "2 Sb at 2.80 Å (180° apart) and 4 Fr (2 at 3.77 and 2 at 3.79 Å)", "Cl2": "1 Sb at 2.51 Å and 4 Fr (1 at 3.74, 2 at 3.79 and 1 at 3.87 Å)"}, "lowest_mixture_of_other_formulas": [{"formula": "Fr2SbCl5", "space_group": "I4mm", "share_of_atoms": 0.571, "formation_energy_eV_per_atom": -1.745, "structure_is_by_analogy": true}, {"formula": "FrSbCl4", "space_group": "C2/m", "share_of_atoms": 0.429, "formation_energy_eV_per_atom": -1.551, "structure_is_by_analogy": true}], "energy_above_that_mixture_meV_per_atom": -33}, "notes_on_the_results": {"notes": ["Through its 6 Cl, Sb shares corners with 3 Sb (Sb–Cl–Sb 180°). That count leaves out Fr.", "Another structure of this formula, one built by analogy with a form of Cs₃Sb₂Cl₉, in space group Pnma, is level with the crystal, and its volume is about 2% smaller.", "The relaxed crystal is itself among the listed phases, one built by analogy with a form of Cs₃Sb₂Cl₉.", "No moments survive from a start with parallel spins.", "The band gap is indirect, from Γ to a point near k = (0, 0.17, 0.42). The least direct gap lies at Γ. Here k is in the reciprocal axes of the conventional cell."]}, "run_times": {"relaxation_and_ground_state": ["The learned potential PET-MAD, first guess at the structure, which DFT may not use (14 atoms): 10 s on 4 vCPUs (AMD EPYC).", "r²SCAN+rVV10 single point, 3 runs (14 atoms): from 37 s (18 k-points) to 91 s (18 k-points, spin-polarised) on 4 vCPUs (Intel Xeon), summing to 3.3 min.", "r²SCAN+rVV10 relaxation (14 atoms, 18 k-points, 6 steps): 3.6 min on 4 vCPUs (Intel Xeon).", "r²SCAN+rVV10 single point with band energies (14 atoms, 18 k-points, bands at 24 k-points): 18 s on 16 vCPUs (Intel Xeon).", "r²SCAN+rVV10 single point with band energies (14 atoms, 18 k-points, bands at 14 k-points): 71 s on 4 vCPUs (Intel Xeon).", "r²SCAN+rVV10+SOC single point with band energies, 2 runs (14 atoms, 18 k-points): 1.9 min (bands at 10 k-points) and 7.0 min (with a search for the band edges over many further k-points) on 16 vCPUs (Intel Xeon).", "Together these used 3.0 vCPU-hours."]}}